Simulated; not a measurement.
{"title": "Ordered monolayers of R–SH (R = undec-10-enyl) on bare Cu(111)", "method": "Plane-wave PAW DFT in VASP 6.6.1, at 0 K with no vibrations. rev-vdW-DF2 relaxed the structures, and r²SCAN+rVV10, optB88-vdW and BEEF-vdW are single points on those. The three vdW-DFs use VASP's recommended PAW datasets at 500 eV, and r²SCAN+rVV10 harder ones at 600 eV. The single points have real-space projectors, a dipole correction and on a metal a finer mesh of k-points than the relaxations. Smearing is Gaussian, of 0.15 eV on a metal and otherwise 0.03, and energies are extrapolated to none. At each density, rigid molecules with extended chains were packed from random starts, the learned potential PET-MAD-S with D3 relaxed and varied the best of those, and DFT relaxed the lowest few. The free molecule is the lowest of up to four conformers, with its chain extended.", "known_errors": "This kind of calculation missed our marks against measured monolayers, each of which was compared at its measured density, or else at the one with the lowest energy per molecule. For 33 layers the change of work function was off by 0.5 to 0.6 eV (69 to 87%, by the functional), mostly too negative, which is about as poor as guessing one value. Only 8 of those were measured from a clean face, and there rev-vdW-DF2 was off by 0.4 eV (56%). The tilts of 22 were off by 23° (109%), mostly too large. The thicknesses of 13 were off by 18%, and the densities of 18 by 19%, both mostly too small. The energies are unchecked. A second, harder search of 55 random layers found a packing over 0.1 eV lower for 3 of them, by up to 0.3 eV (16%). It moved their changes of work function, which depend strongly on the packing, by about 0.14 eV (12%) on average, and by up to 1.6 eV. Finer k-points moved 16 layers' energies by at most 0.02 eV (0.3% on average). The layer is a perfect crystal with at most three molecules in its cell, on a flat face. So small a cell can space the heads unevenly, which overstates a layer's crowding. A real layer has disordered chains, domains and pinholes, and may rebuild the face, as thiolates do on Cu, Ag and Au by binding adatoms. The search started from the stated form of the head, with acidic protons free to move, so another form may be lower. No barrier to forming the layer, or to its falling apart, was calculated. The energies leave out the entropy that a gas loses on binding, and any solvent, so they don't by themselves say which density forms. ", "face": {"name": "bare Cu(111)", "made": "The slab was cut from the bulk crystal, with 4 atomic layers. The lowest 2 are held at the bulk's places. It keeps the lattice constants of r²SCAN+rVV10, and was relaxed again in each layer's own cell."}, "molecule": {"formula": "C₁₁H₂₂S", "smiles": "SCCCCCCCCCC=C", "R": "undec-10-enyl"}, "equation": "R–SH → RS* + ½ H₂", "notation": "* marks what is on the face, and a negative energy is downhill from the clean face and the gas. A tilt is from the face's normal, and the thickness runs from the clean face's highest atom to each molecule's highest, both other than H, and is averaged over the cell's molecules. The change of work function is that of the vacuum level over the face, against that under the slab.", "layers": [{"molecules_per_nm²": 5.21, "area_per_molecule_Å²": 19.2, "molecules_in_the_cell": 2, "k_points": "5×10", "energy_of_the_equation_per_molecule_eV": {"rev-vdW-DF2": -1.92, "r²SCAN+rVV10": -2.2, "optB88-vdW": -2.27, "BEEF-vdW": -1.21}, "energy_per_area_in_rev-vdW-DF2_eV_per_nm²": -10.0, "change_of_work_function_eV": {"rev-vdW-DF2": -1.11, "r²SCAN+rVV10": -1.15, "optB88-vdW": -1.08, "BEEF-vdW": -0.94}, "work_function_of_the_clean_slab_eV": {"rev-vdW-DF2": 5.07, "r²SCAN+rVV10": 4.95, "optB88-vdW": 5.09, "BEEF-vdW": 4.99}, "tilt_of_each_tail_degrees": [32, 32], "thickness_Å": 13.7, "gauche_bonds_within_the_cell's_tails": 0, "each_molecule's_bonds_to_the_face_Å": ["S–Cu 2.28, S–Cu 2.29, S–Cu 2.77", "S–Cu 2.28, S–Cu 2.38, S–Cu 2.41"], "packings_relaxed_with_the_potential": 80, "DFT's_other_packings_above_it_eV_per_molecule": [0.0, 0.02]}, {"molecules_per_nm²": 4.55, "area_per_molecule_Å²": 22.0, "molecules_in_the_cell": 1, "k_points": "8×9", "energy_of_the_equation_per_molecule_eV": {"rev-vdW-DF2": -1.93, "r²SCAN+rVV10": -2.14, "optB88-vdW": -2.28, "BEEF-vdW": -1.38}, "energy_per_area_in_rev-vdW-DF2_eV_per_nm²": -8.8, "change_of_work_function_eV": {"rev-vdW-DF2": -0.78, "r²SCAN+rVV10": -0.78, "optB88-vdW": -0.73, "BEEF-vdW": -0.61}, "work_function_of_the_clean_slab_eV": {"rev-vdW-DF2": 5.06, "r²SCAN+rVV10": 4.94, "optB88-vdW": 5.06, "BEEF-vdW": 4.98}, "tilt_of_each_tail_degrees": [37], "thickness_Å": 13.2, "gauche_bonds_within_the_cell's_tails": 0, "each_molecule's_bonds_to_the_face_Å": ["S–Cu 2.29, S–Cu 2.30"], "packings_relaxed_with_the_potential": 65, "DFT's_other_packings_above_it_eV_per_molecule": [0.02, 0.02]}, {"molecules_per_nm²": 3.64, "area_per_molecule_Å²": 27.4, "molecules_in_the_cell": 1, "k_points": "7×10", "energy_of_the_equation_per_molecule_eV": {"rev-vdW-DF2": -1.95, "r²SCAN+rVV10": -2.25, "optB88-vdW": -2.27, "BEEF-vdW": -1.25}, "energy_per_area_in_rev-vdW-DF2_eV_per_nm²": -7.1, "change_of_work_function_eV": {"rev-vdW-DF2": -0.79, "r²SCAN+rVV10": -0.81, "optB88-vdW": -0.79, "BEEF-vdW": -0.64}, "work_function_of_the_clean_slab_eV": {"rev-vdW-DF2": 5.07, "r²SCAN+rVV10": 4.95, "optB88-vdW": 5.08, "BEEF-vdW": 4.99}, "tilt_of_each_tail_degrees": [53], "thickness_Å": 10.7, "gauche_bonds_within_the_cell's_tails": 0, "each_molecule's_bonds_to_the_face_Å": ["S–Cu 2.28, S–Cu 2.28"], "packings_relaxed_with_the_potential": 58, "DFT's_other_packings_above_it_eV_per_molecule": [0.0, 0.02]}], "between_the_densities": {"molecules_per_nm²_with_the_lowest_energy_per_molecule": {"rev-vdW-DF2": 3.64, "r²SCAN+rVV10": 3.64, "optB88-vdW": 4.55, "BEEF-vdW": 4.55}, "one_density_is_within_0.05_eV_of_the_lowest_in_every_method": false, "energy_of_each_added_molecule_eV": {"from 3.64 to 4.55 per nm²": {"rev-vdW-DF2": -1.8, "r²SCAN+rVV10": -1.7, "optB88-vdW": -2.3, "BEEF-vdW": -1.9}, "from 4.55 to 5.21 per nm²": {"rev-vdW-DF2": -1.9, "r²SCAN+rVV10": -2.6, "optB88-vdW": -2.2, "BEEF-vdW": 0.0}}, "note": "An added molecule's energy is a small difference between two layers, which magnifies their errors several times."}, "structure_of_one_layer": {"molecules_per_nm²": 4.55, "cell_Å": [[-2.518, 4.36, 0.0], [-3.776, -2.18, 0.0], [0.0, 0.0, 42.0]], "atoms_Å": ["Cu -2.52 1.45 1.00 held", "Cu -1.26 0.73 3.06 held", "Cu 0.01 0.01 5.14", "Cu -5.00 1.48 7.31", "Cu -1.26 -0.73 1.00 held", "Cu -2.52 2.91 3.06 held", "Cu -1.25 2.21 5.12", "Cu -3.75 -0.67 7.14", "Cu -3.78 -0.73 1.00 held", "Cu -2.52 -1.45 3.06 held", "Cu -3.79 2.20 5.17", "Cu -2.49 1.47 7.15", "Cu -5.04 1.45 1.00 held", "Cu -3.78 0.73 3.06 held", "Cu -2.48 0.01 5.15", "Cu -1.26 -0.69 7.32", "S -2.49 3.77 9.22", "C -2.32 2.13 10.07", "C -3.08 2.05 11.39", "C -2.79 0.71 12.07", "C -3.49 0.53 13.42", "C -3.16 -0.81 14.07", "C -3.82 -1.03 15.43", "C -3.48 -2.38 16.05", "C -4.11 -2.63 17.42", "C -3.77 -4.02 17.97", "C -4.41 -4.32 19.29", "C -3.76 -4.77 20.37", "H -2.68 1.33 9.39", "H -1.24 1.96 10.22", "H -2.78 2.89 12.04", "H -4.16 2.17 11.20", "H -3.08 -0.11 11.39", "H -1.70 0.61 12.21", "H -3.20 1.36 14.10", "H -4.58 0.62 13.29", "H -2.06 -0.89 14.19", "H -3.45 -1.63 13.38", "H -3.52 -0.22 16.12", "H -4.92 -0.94 15.32", "H -3.80 -3.19 15.35", "H -2.38 -2.48 16.13", "H -5.21 -2.53 17.35", "H -3.78 -1.85 18.13", "H -4.10 -4.77 17.23", "H -2.67 -4.13 18.06", "H -5.49 -4.15 19.36", "H -2.68 -4.95 20.35", "H -4.28 -4.98 21.31"]}, "run_times": ["rev-vdW-DF2 relaxation of a molecule in VASP, with the learned potential PET-MAD-S choosing the steps, 4 runs (34 atoms): 273 to 756 s each on 32 vCPUs (AMD EPYC).", "single points of a molecule in VASP, in rev-vdW-DF2, optB88-vdW, BEEF-vdW (34 atoms): 406 s on 32 vCPUs (AMD EPYC).", "single points of a molecule in VASP, in r²SCAN+rVV10 (34 atoms): 473 s on 32 vCPUs (Intel Xeon).", "rev-vdW-DF2 relaxation of a molecule in VASP, with the learned potential PET-MAD-S choosing the steps (2 atoms): 160 s on 8 vCPUs (AMD EPYC).", "single points of a molecule in VASP, in rev-vdW-DF2, optB88-vdW, BEEF-vdW (2 atoms): 206 s on 8 vCPUs (AMD EPYC).", "single points of a molecule in VASP, in r²SCAN+rVV10 (2 atoms): 183 s on 8 vCPUs (AMD EPYC).", "search over packings with the learned potential PET-MAD-S and D3 (94 atoms): 544 s on 32 vCPUs (AMD EPYC).", "rev-vdW-DF2 relaxation in VASP, with the learned potential PET-MAD-S choosing the steps, 6 runs (53 to 94 atoms): 1,297 to 3,464 s each on 32 vCPUs (AMD EPYC, Intel Xeon).", "rev-vdW-DF2 relaxation in VASP, with the learned potential PET-MAD-S choosing the steps, 10 runs (16 to 49 atoms): 575 to 1,905 s each on 16 vCPUs (AMD EPYC, Intel Xeon).", "single points in VASP, in rev-vdW-DF2, optB88-vdW, BEEF-vdW, 2 runs (53 to 94 atoms): 1,423 to 2,817 s each on 32 vCPUs (AMD EPYC, Intel Xeon).", "single points in VASP, in r²SCAN+rVV10, 6 runs (16 to 94 atoms): 890 to 3,424 s each on 32 vCPUs (AMD EPYC, Intel Xeon).", "single points in VASP, in rev-vdW-DF2, with spin, 2 runs (53 to 94 atoms): 678 to 1,189 s each on 32 vCPUs (AMD EPYC).", "single points in VASP, in rev-vdW-DF2, optB88-vdW, BEEF-vdW, 6 runs (16 to 49 atoms): 1,623 to 3,507 s each on 16 vCPUs (AMD EPYC, Intel Xeon).", "search over packings with the learned potential PET-MAD-S and D3, 2 runs (49 to 53 atoms): 134 to 167 s each on 16 vCPUs (Intel Xeon).", "single points in VASP, in rev-vdW-DF2, with spin (49 atoms): 943 s on 16 vCPUs (AMD EPYC)."]}